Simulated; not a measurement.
{"film": "amorphous Ga–Zn oxide (Ga:Zn = 1:2)", "defect": "an oxygen vacancy", "series": "Oxygen vacancies in amorphous Ga–Zn oxide (Ga:Zn = 1:2), from site to site", "method": "Plane-wave PAW DFT in our DFT code, at the one k-point (¼, ¼, ¼) and at the film's own fixed lattice. r²SCAN found the structures, with the middle of a smooth cutoff at 330 eV in the searches and then at 540 eV. HSE06, DD-PBE0 and HISS are single points at those structures, at 510 eV. DD-PBE0 has 1/ε∞ = 0.302 of exact exchange, by the film's calculated ε∞, and HISS is a double range-separated hybrid. An even number of electrons was relaxed without spin, and then tested for a lower magnetic state in r²SCAN, but in the hybrids only at saddles with a narrow gap. \"HSE06, relaxed\" is no single point, but has each structure converged again in HSE06. At each charge DFT relaxed starting structures about the site, and for a full shell that stayed there a learned potential proposed more. The lowest form at the site was taken, which needn't be the lowest in the cell. Where hops were searched, it then settled, step by step, into any lower minimum that it reaches with its electrons kept, either over less than 0.2 eV or, if that minimum is no hop away, by a way no higher than its lowest hop. Values are for the settled form unless they say otherwise. A vacancy lies at that O site of the perfect film which is left over when all O are matched to those by the least movement, so it can move while trapped electrons stay on some of the same metals. An ionised one often settles at another site, and its main level then includes that move. Annealing, which wasn't done, would let an ionised one find lower sites and the glass close up further about it, and so raise its levels. A hop moves an O or H by over 1.5 Å to another site, or changes what an H is bonded to. It keeps any trapped electrons at every minimum and saddle on its way, and in r²SCAN has a barrier back of at least 0.15 eV. Its barrier is r²SCAN's highest saddle over the start, with no zero-point energy or correction for images. Where it has several, those within 0.1 eV of that one were tested too, and some lower ones, as where its prefactor is large. Its rate adds the waiting time over any of them that lengthens the wait by a quarter or more in some method. An untested one may still be the slowest. A rate is along that one way, and counts no time in any minimum but the start. A hop's end may fall further. A single hop may be undone, so these aren't the activation energies of diffusion. Climbing-image nudged elastic bands (NEBs) ran towards the likeliest neighbouring minima. A saddle was sought at each hump, and any that converged was relaxed down both sides, until saddles, or NEBs with no hump, joined the two ends, or a few rounds had run. The lowest hops found are given, with each sort of end in turn. Rates are from harmonic transition-state theory with quantum modes and no thermal expansion, times Skodje and Truhlar's tunnelling factor for a parabolic barrier. A prefactor is one saddle's rate divided by exp(−barrier/kT), so it includes the zero-point energy, which the barrier leaves out. Every method's rate has r²SCAN's prefactor, in which any other mode within 15 cm⁻¹ of zero counts as 15. The modes are the whole cell's, at the lower cutoff. Structures and charges are r²SCAN's. In, Ga and Zn count as bonded to O within 2.65, 2.35 and 2.5 Å, and to H within 2.45, 2.2 and 2.25. A bond to O is broken or made if it passes that by 0.15 Å on both sides. Coordinates are in Å from the O, the vacant site, the H or the middle of two H.", "film's_making": "The film is modelled by 7 cubic, periodic and stoichiometric cells of 156 atoms, with no surface and no hydrogen of their own. A learned potential cooled each from a melt, at 30 K/ps from 1,900 to 700 K, at no pressure. Most compositions were cooled more slowly, but those like this one then tend to crystallise. 1 more of this film's cells was dropped for beginning to crystallise. r²SCAN relaxed the cells to zero pressure, though a cube keeps a shear stress of about 1 GPa, and aged them: it put a vacancy (neutral, and +2) or a proton at each O, or a hydride beside each metal atom, relaxed, undid that and relaxed again, and kept any form that was over 0.04 eV lower with no O–O or metal–metal bond. A wider search can still find lower ones. A sputtered or ALD film isn't made so, and its structure may differ.", "known_errors": "At 34 sites r²SCAN's search was repeated with twice the effort and another seed. Of their 50 lowest barriers, 37 stayed within 0.05 eV. The rest moved by a median of 24%, and three several-fold, mostly as the defect began in another form. At the full cutoff and with opposite finite differences, 12 hops' r²SCAN prefactors moved by 0.08 of a decade (root mean square; 20%), but the harmonic approximation itself wasn't tested. Converged again in cells eight times as large, in r²SCAN at the lower cutoff, 61 barriers moved by 0.10 eV (root mean square; 12% of their mean), and most where the defect rearranges the film widely. Nine more had saddles whose filled level lay over r²SCAN's conduction edge or within 0.3 eV of it, and at least four of those ionised. Even with their electrons kept at the defect, the nine fell by 25% on average (17% in HSE06 at those structures), and two by over 75%. At the same structures, 31 r²SCAN barriers differed in VASP by 0.05 eV (root mean square; 6%). Against the RPA at the same structures, 36 barriers of defects with H were on average 12% lower in r²SCAN, and 7 to 8% in HSE06 and DD-PBE0, while HISS's scattered by 12%. For 24 of bare vacancies, the root mean square difference was 5% in HSE06 and DD-PBE0, 10% in r²SCAN and 14% in HISS. ", "lab_check": "We found no measured barrier or rate that is known to be this defect's, so these values are unchecked. Models of films' anneals and transistors' drift that were built on like calculations have missed their tests against measurements.", "cell": {"atoms": "Ga24 Zn48 O84", "side_Å": 12.45, "film's_density_g/cm³": 5.14}, "site": "cell 2, site 131 (Ga2Zn), an O that was chosen at random, apart from its cell's others", "charges": [{"charge": "+2", "start": {"vacant_O_site_in_the_perfect_film,_which_isn't_the_chosen_one": {"its_metals_(and_how_many_O_each_has)": "Ga at 1.85 Å (4 O), Zn at 1.98 Å (4 O), Zn at 2.02 Å (4 O), Ga at 2.17 Å (5 O)", "Bader_charge_e": -1.32, "electron's_potential_energy_over_the_mean_at_O_eV": -0.07}}, "search": "19 relaxations at neighbouring places, 46 NEBs and 48 saddles", "hops": [{"hop": "the vacancy moves", "saddles_on_the_way": 5, "at_the_highest": "a rearrangement on the way", "film's_change": {"furthest_move": "O by 2.40 Å", "move_over_0.5_Å": "14 O, 9 Zn and 3 Ga", "bonds_broken": "4 Ga–O and 11 Zn–O", "bonds_made": "3 Ga–O and 9 Zn–O"}, "saddle": {"its_unstable_mode_moves_most": "Ga", "moving_O's_metals": "Ga at 1.82 Å (4 O), Zn at 2.13 Å (4 O), Ga at 2.22 Å (4 O)", "atoms_within_3.5_Å_of_the_moving_O_xyz": "O 0.00 0.00 0.00; Ga -1.81 -0.22 -0.07; Zn 0.11 1.73 1.24; Ga 2.20 0.09 0.25; Zn 0.47 0.28 -2.63; O 2.14 0.72 -1.50; Zn -0.65 -2.20 -1.58; O 2.05 1.80 0.88; O -2.50 1.44 -0.07; O 2.45 -1.50 0.98; O -2.72 -1.38 1.04; O 0.07 3.26 -0.04; O -2.54 -1.27 -1.68; O -0.88 1.73 -2.74; O 0.25 1.36 3.15; Zn -1.59 2.89 -1.01; Ga 1.92 2.78 -0.82; O -0.92 -3.36 -0.09", "imaginary_wavenumber_cm⁻¹": 116}, "end": {"metals_about_the_emptied_site": "GaZn3"}, "end_over_the_start_eV": {"r²SCAN": 0.41, "HSE06": 0.45, "DD-PBE0": 0.43, "HISS": 0.35, "HSE06, relaxed": 0.44}, "barrier_eV": {"r²SCAN": 1.21, "HSE06": 1.31, "DD-PBE0": 1.38, "HISS": 1.46, "HSE06, relaxed": 1.31}, "barrier's_range_across_methods": {"eV": 0.25, "percent_of_their_mean": 19}, "zero-point_change_eV": -0.05, "rates": {"100 °C": {"prefactor_THz": 320.0, "log10_of_the_rate_per_second": {"r²SCAN": -1.8, "HSE06": -3.2, "DD-PBE0": -4.1, "HISS": -5.3, "HSE06, relaxed": -3.1}, "range_in_decades": 3.4}, "250 °C": {"prefactor_THz": 270.0, "log10_of_the_rate_per_second": {"r²SCAN": 2.8, "HSE06": 1.8, "DD-PBE0": 1.2, "HISS": 0.3, "HSE06, relaxed": 1.9}, "range_in_decades": 2.5}, "400 °C": {"prefactor_THz": 260.0, "log10_of_the_rate_per_second": {"r²SCAN": 5.4, "HSE06": 4.6, "DD-PBE0": 4.1, "HISS": 3.5, "HSE06, relaxed": 4.6}, "range_in_decades": 1.9}}}, {"hop": "the vacancy moves", "saddles_on_the_way": 4, "film's_change": {"furthest_move": "Zn by 1.94 Å", "move_over_0.5_Å": "10 Zn, 10 O and 4 Ga", "bonds_broken": "3 Ga–O and 12 Zn–O", "bonds_made": "3 Ga–O and 8 Zn–O"}, "saddle": {"its_unstable_mode_moves_most": "Ga", "moving_O's_metals": "Ga at 1.94 Å (4 O), Zn at 1.97 Å (3 O), Zn at 2.14 Å (4 O)", "atoms_within_3.5_Å_of_the_moving_O_xyz": "O 0.00 0.00 0.00; Ga 1.68 -0.22 0.93; Zn -0.41 1.93 -0.01; Zn -1.72 -1.24 -0.27; Ga -0.03 -0.48 -2.53; O 2.52 1.37 0.47; O -1.04 -1.88 -2.01; O 2.12 -1.99 0.50; O -3.05 0.06 -0.71; Zn -1.35 -0.78 2.78; Zn 2.22 2.15 -1.18; O 1.78 -0.14 2.83; O 0.29 3.12 1.24; O -1.37 2.85 -1.39; O -0.73 0.95 -3.27", "imaginary_wavenumber_cm⁻¹": 115}, "end": {"metals_about_the_emptied_site": "GaZn3"}, "end_over_the_start_eV": {"r²SCAN": 0.98, "HSE06": 1.13, "DD-PBE0": 1.17, "HISS": 1.15, "HSE06, relaxed": 1.13}, "barrier_eV": {"r²SCAN": 1.32, "HSE06": 1.49, "DD-PBE0": 1.55, "HISS": 1.55, "HSE06, relaxed": 1.49}, "barrier's_range_across_methods": {"eV": 0.23, "percent_of_their_mean": 15}, "zero-point_change_eV": -0.03, "rates": {"100 °C": {"prefactor_THz": 260.0, "log10_of_the_rate_per_second": {"r²SCAN": -3.4, "HSE06": -5.8, "DD-PBE0": -6.5, "HISS": -6.5, "HSE06, relaxed": -5.7}, "range_in_decades": 3.1}, "250 °C": {"prefactor_THz": 260.0, "log10_of_the_rate_per_second": {"r²SCAN": 1.7, "HSE06": 0.0, "DD-PBE0": -0.5, "HISS": -0.5, "HSE06, relaxed": 0.1}, "range_in_decades": 2.2}, "400 °C": {"prefactor_THz": 250.0, "log10_of_the_rate_per_second": {"r²SCAN": 4.5, "HSE06": 3.2, "DD-PBE0": 2.8, "HISS": 2.8, "HSE06, relaxed": 3.3}, "range_in_decades": 1.7}}}, {"hop": "the vacancy moves", "saddles_on_the_way": 6, "at_the_highest": "a rearrangement on the way", "film's_change": {"furthest_move": "Ga by 2.03 Å", "move_over_0.5_Å": "5 Ga, 13 Zn and 16 O", "bonds_broken": "4 Ga–O and 13 Zn–O", "bonds_made": "4 Ga–O and 13 Zn–O"}, "saddle": {"its_unstable_mode_moves_most": "O", "moving_O's_metals": "Ga at 1.83 Å (4 O), Ga at 1.89 Å (4 O)", "atoms_within_3.5_Å_of_the_moving_O_xyz": "O 0.00 0.00 0.00; Ga -0.14 0.64 1.71; Ga 1.21 -0.14 -1.44; Zn 0.45 2.49 -0.50; O -2.06 0.70 1.80; O 0.64 2.41 1.38; O 1.98 1.57 -1.32; O -0.01 -0.46 -2.87; Zn -1.24 -2.67 -0.51; O 2.36 -1.49 -1.15; Ga -1.78 -0.22 -2.47; O -2.51 -1.36 -1.23; Zn -3.26 -0.64 0.43; Zn 1.83 -2.81 0.18; O -0.02 -3.25 0.90", "imaginary_wavenumber_cm⁻¹": 73}, "end": {"metals_about_the_emptied_site": "Ga2Zn"}, "end_over_the_start_eV": {"r²SCAN": 0.48, "HSE06": 0.63, "DD-PBE0": 0.75, "HISS": 0.98, "HSE06, relaxed": 0.62}, "barrier_eV": {"r²SCAN": 1.43, "HSE06": 1.63, "DD-PBE0": 1.77, "HISS": 2.01, "HSE06, relaxed": 1.63}, "barrier's_range_across_methods": {"eV": 0.58, "percent_of_their_mean": 34}, "zero-point_change_eV": -0.13, "other_saddles_that_slow_it": [{"over_r²SCAN's_highest_eV": {"r²SCAN": -0.02, "HSE06": 0.0, "DD-PBE0": 0.01, "HISS": 0.03}, "imaginary_wavenumber_cm⁻¹": 102, "zero-point_change_eV": -0.15, "prefactor_THz": {"100 °C": 2700.0, "250 °C": 1400.0, "400 °C": 1100.0}}, {"over_r²SCAN's_highest_eV": {"r²SCAN": -0.03, "HSE06": -0.08, "DD-PBE0": -0.13, "HISS": -0.29}, "imaginary_wavenumber_cm⁻¹": 120, "zero-point_change_eV": -0.08, "prefactor_THz": {"100 °C": 1600.0, "250 °C": 1300.0, "400 °C": 1100.0}}], "rates": {"100 °C": {"prefactor_THz": 3000.0, "log10_of_the_rate_per_second": {"r²SCAN": -4.2, "HSE06": -6.8, "DD-PBE0": -8.8, "HISS": -12.3, "HSE06, relaxed": -6.8}, "range_in_decades": 8.1}, "250 °C": {"prefactor_THz": 1700.0, "log10_of_the_rate_per_second": {"r²SCAN": 1.1, "HSE06": -0.8, "DD-PBE0": -2.2, "HISS": -4.7, "HSE06, relaxed": -0.8}, "range_in_decades": 5.8}, "400 °C": {"prefactor_THz": 1300.0, "log10_of_the_rate_per_second": {"r²SCAN": 4.0, "HSE06": 2.6, "DD-PBE0": 1.5, "HISS": -0.5, "HSE06, relaxed": 2.6}, "range_in_decades": 4.5}}, "notes": ["Its prefactor is unusually large, as the modes are much softer at the saddle. The harmonic rate may be too high.", "Its rates count the other saddles given too, while the barrier and the prefactor beside them are those of r²SCAN's highest alone. A height over it is from single points at both saddles, as the search left them, with spin tested only at a narrow gap. Relaxed HSE06 takes HSE06's."]}]}, {"charge": "0", "start": {"vacant_O_site_in_the_perfect_film": {"its_metals_(and_how_many_O_each_has)": "Ga at 1.83 Å (4 O), Ga at 1.85 Å (4 O), Zn at 1.99 Å (5 O)", "Bader_charge_e": -1.33, "electron's_potential_energy_over_the_mean_at_O_eV": -0.39}, "trapped_electrons": {"of_the_highest_filled_level": "Ga with 3 O has 11% (and gains 0.64 e), Ga with 3 O has 9% (and gains 0.57 e)", "closest_of_those_metals": "Ga–Ga at 2.52 Å, against 3.18 in the perfect film"}}, "search": "13 relaxations at neighbouring places, 20 NEBs and 20 saddles", "ionising": "It can give electrons to the conduction band. In r²SCAN the lowest such way found has its top 1.05 eV over the start. That is only an upper bound, and has no rate, since the band lies well over its true edge at this k-point. That way is lower than any hop that was found at this charge, so in r²SCAN it would probably ionise first.", "hops": [{"hop": "the vacancy moves", "saddles_on_the_way": 2, "film's_change": {"furthest_move": "O by 2.65 Å", "move_over_0.5_Å": "2 O and 1 Ga", "bonds_broken": "1 Ga–O and 2 Zn–O", "bonds_made": "1 Ga–O and 3 Zn–O"}, "saddle": {"its_unstable_mode_moves_most": "O", "moving_O's_metals": "Ga at 1.83 Å (3 O), Zn at 2.25 Å (5 O), Zn at 2.31 Å (5 O)", "atoms_within_3.5_Å_of_the_moving_O_xyz": "O 0.00 0.00 0.00; Ga 0.53 -0.26 1.74; Zn 0.68 -2.12 -0.28; Zn 1.85 0.12 -1.38; Zn -2.26 1.14 0.24; O 0.82 1.50 -2.19; O -1.15 -2.45 -0.74; O -0.82 -1.44 2.37; Zn -1.05 1.30 -2.43; O 0.30 1.36 2.63; O 1.34 -1.66 -2.17; Zn -2.25 -2.04 0.76; Zn -0.13 2.92 1.32; Ga -1.69 -1.70 -2.29; Ga 2.97 -0.40 1.57; O -3.36 -0.46 0.59; O 3.48 0.38 -0.13", "imaginary_wavenumber_cm⁻¹": 161}, "end": {"trapped_electrons": {"of_the_highest_filled_level": "Ga with 3 O has 27% (and gains 0.87 e)"}, "metals_about_the_emptied_site": "GaZn2"}, "end_over_the_start_eV": {"r²SCAN": 1.29, "HSE06": 1.35, "DD-PBE0": 1.39, "HISS": 1.55, "HSE06, relaxed": 1.34}, "barrier_eV": {"r²SCAN": 1.93, "HSE06": 1.98, "DD-PBE0": 2.02, "HISS": 2.16, "HSE06, relaxed": 1.98}, "barrier's_range_across_methods": {"eV": 0.23, "percent_of_their_mean": 11}, "zero-point_change_eV": -0.05, "other_saddles_that_slow_it": [{"over_r²SCAN's_highest_eV": {"r²SCAN": -0.08, "HSE06": -0.08, "DD-PBE0": -0.1, "HISS": -0.14}, "imaginary_wavenumber_cm⁻¹": 143, "zero-point_change_eV": -0.01, "prefactor_THz": {"100 °C": 26.0, "250 °C": 28.0, "400 °C": 29.0}}], "rates": {"100 °C": {"prefactor_THz": 260.0, "log10_of_the_rate_per_second": {"r²SCAN": -11.9, "HSE06": -12.6, "DD-PBE0": -13.0, "HISS": -14.8, "HSE06, relaxed": -12.6}, "range_in_decades": 2.9}, "250 °C": {"prefactor_THz": 240.0, "log10_of_the_rate_per_second": {"r²SCAN": -4.6, "HSE06": -5.1, "DD-PBE0": -5.3, "HISS": -6.6, "HSE06, relaxed": -5.1}, "range_in_decades": 2.0}, "400 °C": {"prefactor_THz": 230.0, "log10_of_the_rate_per_second": {"r²SCAN": -0.6, "HSE06": -0.9, "DD-PBE0": -1.1, "HISS": -2.1, "HSE06, relaxed": -1.0}, "range_in_decades": 1.5}}, "notes": ["Its rates count the other saddle given too, while the barrier and the prefactor beside them are those of r²SCAN's highest alone. A height over it is from single points at both saddles, as the search left them, with spin tested only at a narrow gap. Relaxed HSE06 takes HSE06's."]}], "notes": ["Its first way out only rearranged the O about it, while its electrons stayed on the same two metals. The search went on past such minima, and counted them as its own site."]}], "note_on_the_runs": "A run of rough relaxations has up to four, with the time of all and the steps of the longest.", "run_times": ["rough r²SCAN relaxations of a search, in our DFT code, 10 runs (155 atoms): 220 to 1,059 s each on 4 vCPUs (AMD EPYC, Intel Xeon).", "rough r²SCAN bands, with their saddles and descents, in our DFT code, 65 runs (155 atoms): 158 to 7,476 s each on 4 vCPUs (AMD EPYC, Intel Xeon).", "r²SCAN saddle search and single point, in our DFT code, 5 runs (155 atoms): 175 to 875 s each on 8 vCPUs (AMD EPYC, Intel Xeon).", "single points in HSE06, DD-PBE0, HISS, with the search for lower states, in our DFT code, 7 runs (155 atoms): 35 to 63 s each on one H100.", "HSE06 saddle search and single point, in our DFT code, 4 runs (155 atoms): 23 to 29 s each on one H100.", "r²SCAN relaxation and single point, in our DFT code, 4 runs (155 atoms): 238 to 440 s each on 8 vCPUs (AMD EPYC, Intel Xeon).", "HSE06 relaxation and single point, in our DFT code, 3 runs (155 atoms): 20 to 30 s each on one H100.", "the whole cell's rough r²SCAN force constants, by finite differences, in our DFT code, 12 runs (155 atoms): 143 to 187 s each on one H100.", "rough r²SCAN bands, with their saddles and descents, in our DFT code (155 atoms): 529 s on 8 vCPUs (Intel Xeon).", "single points in HSE06, DD-PBE0, HISS, with the search for lower states, in our DFT code (155 atoms): 1,193 s on 16 vCPUs (Intel Xeon 6975P-C).", "HSE06 relaxation and single point, in our DFT code (155 atoms): 653 s on 16 vCPUs (Intel Xeon 6975P-C).", "single points in r²SCAN, HSE06, DD-PBE0, HISS, with the search for lower states, in our DFT code, 11 runs (155 atoms): 39 to 105 s each on one H100."]}